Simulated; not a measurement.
{"property": "how strain changes a point defect's energies", "host": "monoclinic HfO2", "formula": "HfO2", "defect": "Y on a site of Hf paired with an interstitial H", "symbol": "Y_Hf–H_i", "method": "Plane-wave PAW DFT, in a supercell of 144 sites with one k-point away from Γ, Gaussian smearing of 0.01 eV and no symmetry, at 0 K and without vibrations, dispersion or spin–orbit coupling. Each charge starts from its own lowest site, structure and spin, which a search of many sites, rebonded shapes and random moves had found in r²SCAN and HSE06, without strain and with an older build. HSE06 relaxed the atoms to 0.005 eV/Å without strain, and to 0.01 at each strain of the series. DD-r²SCAN, r²SCAN and HSEsol each moved the atoms again, without strain. Each method has its own lattice and elastic constants, and its cutoff's middle is 510 eV in HSE06, 570 eV in DD-r²SCAN, 570 eV in r²SCAN and 570 eV in HSEsol. DD-r²SCAN is a dielectric-dependent global hybrid on r²SCAN, whose 22.0% of exact exchange is the inverse of r²SCAN's optical permittivity. Each relaxed cell was searched for lower electronic states, with an open shell's net spin held. A strained one starts from the unstrained structure and magnetic order, so another form may come lower under strain. Dipoles come from the stress less the perfect supercell's, averaged over the defect's own symmetry. Charged formation energies have Kumagai and Oba's correction, with r²SCAN's static permittivity and its slope in the strain. Their dipoles take the band edge's own slope, in place of the program's estimated offset.", "known_error": "Against measurements, and as a share of their mean size, HSE06 missed the volumes of 12 dopants in Si, Ge, GaAs and diamond by 20% on average, the pressure shifts of 16 levels in Si, Ge, GaAs and InP by 19%, and the traceless dipoles of 6 defects in Si and diamond by 26%, with every clear sign right. Most of those levels' shifts are largely the band's own. No other host was checked, and so no oxide or nitride.", "definitions": "Strain and stress are positive in tension. The conventional cell's a lies along x and its b in the plane of x and y, and tensors are listed as xx, yy, zz, yz, xz and xy. The elastic dipole is minus the formation energy's slope in the strain, with the atoms' chemical potentials fixed. The relaxation volume is that energy's slope in the pressure, where 1 Å³ is 6.24 meV/GPa. It's the crystal's change of volume at a fixed number of sites. An atom's listed neighbours are only its nearest, and may leave out bonds that are over about a tenth longer. A charged defect's values depend on where its electrons go, and have the Fermi level tied to the valence band's top unless they name the conduction band. Where a strain splits either edge, dipoles and slopes take its mean, while the series takes the highest valence state and the lowest conduction one. Under biaxial strain the crystal is a film on the named plane with a free face, and under uniaxial stress a bar along the named direction with free sides, both by linear elasticity. The values hold only for the printed form and its copies under the host's symmetry. Any form on an unlike site or along an unlike bond wasn't strained, though it can lie close in energy and have slopes of the other sign.", "notes": ["At the charge -2: In the search this pair lay above its separated parts at every Fermi level, so it isn't bound, and would last only while they can't move.", "All the methods share a supercell and k-point that needn't have the host's symmetry. Where an unpaired electron has nearly equal orbitals to choose from, that can pick one or turn the dipole.", "r²SCAN has no value for the charge +1, since a carrier spread over the supercell."], "host_crystal": {"space_group": "P2_1/c", "a_b_c_Å": {"HSE06": [5.127, 5.174, 5.302], "DD-r²SCAN": [5.102, 5.164, 5.274], "r²SCAN": [5.113, 5.182, 5.295], "HSEsol": [5.083, 5.153, 5.247]}, "β_in_HSE06_degrees": 99.6, "volume_per_atom_Å3": {"HSE06": 11.56, "DD-r²SCAN": 11.42, "r²SCAN": 11.53, "HSEsol": 11.3}, "bulk_modulus_GPa": {"HSE06": 209, "DD-r²SCAN": 202, "r²SCAN": 195, "HSEsol": 197}, "elastic_constants_in_HSE06_GPa": {"C11": 358, "C12": 180, "C13": 107, "C15": 45, "C22": 421, "C23": 174, "C25": -9, "C33": 305, "C35": 2, "C44": 97, "C46": -11, "C55": 101, "C66": 141}, "band_gap_eV": {"HSE06": 5.72, "DD-r²SCAN": 6.59, "r²SCAN": 4.59, "HSEsol": 5.64}, "gap_under_pressure_meV_per_GPa": {"HSE06": 0.4, "DD-r²SCAN": 7.8, "r²SCAN": 5.4, "HSEsol": 11.3}, "dipole_to_add_per_unit_charge_for_the_conduction_band_in_HSE06_eV": [0.9, 1.7, -2.1, 0.0, -2.7, 0.0]}, "states": [{"charge": 1, "net_spin_μB": 1, "structure_in_HSE06": {"point_group_within_0.04_Å": "1", "in_words": "One Y has 7 O at 2.16 to 2.39 Å, and lies on a site of Hf, which in the perfect crystal has 7 neighbours at a mean 2.15 Å. One H lies between the sites, with 1 O at 0.97 Å. The host's other largest moves are O by 0.31 Å. The largest moments, in μB, are 0.74 on O.", "nearest_atoms_Å": ["H -0.39 -1.33 0.03", "Y 0.40 1.31 -0.05", "O -0.76 -0.55 0.47", "O -1.51 2.26 -0.40", "O 1.10 2.75 1.43", "O 1.52 2.78 -1.31", "O 1.95 0.02 -1.14", "O 1.49 0.10 1.62", "O -0.48 0.48 -2.11"]}, "Bader_charges_and_volumes_in_HSE06": "Y +2.27 e and 11.6 Å³; H +0.60 e and 1.6 Å³; the perfect host's Hf +2.77 e and 9.8 Å³; the perfect host's O -1.39 e and 12.5 Å³", "elastic_dipole_eV": {"HSE06": [11.1, 13.8, 7.7, -0.5, 1.5, 0.2], "DD-r²SCAN": [10.6, 14.8, 6.5, -0.4, 2.0, -0.2], "HSEsol": [9.2, 12.6, 4.8, -1.1, 2.0, 0.3]}, "relaxation_volume_Å3": {"HSE06": 7.3, "DD-r²SCAN": 6.5, "HSEsol": 5.3}, "relaxation_volume_with_the_Fermi_level_at_the_conduction_band_Å3": {"HSE06": 7.4, "DD-r²SCAN": 7.7, "HSEsol": 7.1}, "slopes_of_the_formation_energy": {"meV_per_%_of_biaxial_strain": {"(0 0 1)": {"HSE06": -172, "DD-r²SCAN": -186, "HSEsol": -167}}, "meV_per_%_of_strain_under_uniaxial_stress": {"[1 0 0]": {"HSE06": -41, "DD-r²SCAN": -32, "HSEsol": -28}}}}, {"charge": 0, "net_spin_μB": 0, "structure_in_HSE06": {"point_group_within_0.1_Å": "1", "in_words": "One Y has 7 O at 2.15 to 2.35 Å, and lies on a site of Hf, which in the perfect crystal has 7 neighbours at a mean 2.15 Å. One H lies between the sites, with 1 O at 0.97 Å.", "nearest_atoms_Å": ["H -0.40 -1.29 0.05", "Y 0.41 1.28 -0.07", "O -0.78 -0.55 0.55", "O -1.50 2.24 -0.36", "O 1.09 2.74 1.43", "O 1.54 2.80 -1.30", "O -0.41 0.49 -2.04", "O 2.01 0.02 -1.10", "O 1.49 0.09 1.65"]}, "Bader_charges_and_volumes_in_HSE06": "Y +2.26 e and 11.5 Å³; H +0.60 e and 1.6 Å³", "elastic_dipole_eV": {"HSE06": [11.3, 12.1, 6.9, -1.1, 1.3, 3.2], "DD-r²SCAN": [11.4, 12.8, 6.7, -1.0, 1.6, 3.3], "r²SCAN": [11.2, 12.4, 6.6, -1.0, 1.6, 3.2], "HSEsol": [10.8, 11.8, 6.4, -1.1, 1.5, 3.0]}, "relaxation_volume_Å3": {"HSE06": 7.0, "DD-r²SCAN": 6.8, "r²SCAN": 7.0, "HSEsol": 6.6}, "slopes_of_the_formation_energy": {"meV_per_%_of_biaxial_strain": {"(0 0 1)": {"HSE06": -166, "DD-r²SCAN": -174, "r²SCAN": -169, "HSEsol": -161}}, "meV_per_%_of_strain_under_uniaxial_stress": {"[1 0 0]": {"HSE06": -51, "DD-r²SCAN": -49, "r²SCAN": -49, "HSEsol": -48}}}}, {"charge": -2, "net_spin_μB": 0, "structure_in_HSE06": {"point_group_within_0.1_Å": "1", "in_words": "One Y has 7 O at 2.17 to 2.37 Å, and lies on a site of Hf, which in the perfect crystal has 7 neighbours at a mean 2.15 Å. One H lies between the sites, with 2 Hf at 1.99 to 2.03 Å and 4 O at 2.21 to 2.23 Å. The host's other largest moves are O by 0.51 Å.", "nearest_atoms_Å": ["Y 1.36 0.22 -0.52", "H -1.34 -0.24 0.50", "Hf -1.93 -0.17 2.41", "Hf -1.48 -2.19 -0.02", "O -0.18 -1.18 -1.14", "O 0.19 1.89 0.22", "O -2.69 1.40 1.13", "O -3.27 -1.25 0.93", "O 2.08 -1.29 0.98", "O -0.84 -1.85 1.97", "O 0.58 0.98 -2.49", "O 3.02 1.43 -1.56", "O 2.59 -1.34 -1.77", "O 2.56 1.36 1.18"]}, "Bader_charges_and_volumes_in_HSE06": "Y +2.25 e and 11.5 Å³; H -0.55 e and 6.3 Å³", "elastic_dipole_eV": {"HSE06": [18.1, 10.8, 8.2, -2.0, -1.1, -2.3], "DD-r²SCAN": [19.4, 10.9, 11.6, -2.1, -0.6, -2.6], "r²SCAN": [18.7, 10.7, 10.8, -2.0, -0.6, -2.4], "HSEsol": [19.9, 10.0, 13.1, -1.9, -1.4, -2.3]}, "relaxation_volume_Å3": {"HSE06": 9.8, "DD-r²SCAN": 11.9, "r²SCAN": 11.7, "HSEsol": 13.2}, "relaxation_volume_with_the_Fermi_level_at_the_conduction_band_Å3": {"HSE06": 9.6, "DD-r²SCAN": 9.4, "r²SCAN": 9.9, "HSEsol": 9.6}, "slopes_of_the_formation_energy": {"meV_per_%_of_biaxial_strain": {"(0 0 1)": {"HSE06": -219, "DD-r²SCAN": -194, "r²SCAN": -194, "HSEsol": -180}}, "meV_per_%_of_strain_under_uniaxial_stress": {"[1 0 0]": {"HSE06": -135, "DD-r²SCAN": -145, "r²SCAN": -138, "HSEsol": -157}}}}], "levels": [{"transition": "(+1/0)", "above_the_valence_band_eV": {"HSE06": 0.29, "DD-r²SCAN": 0.77, "HSEsol": 0.24}, "growth_of_its_distance_from_the_valence_band_meV_per_GPa": {"HSE06": -2, "DD-r²SCAN": 2, "HSEsol": 8}, "growth_of_its_distance_from_the_conduction_band_meV_per_GPa": {"HSE06": 3, "DD-r²SCAN": 6, "HSEsol": 3}}, {"transition": "(0/-2)", "above_the_valence_band_eV": {"HSE06": 4.3, "DD-r²SCAN": 4.76, "r²SCAN": 3.48, "HSEsol": 4.35}, "growth_of_its_distance_from_the_valence_band_meV_per_GPa": {"HSE06": 9, "DD-r²SCAN": 16, "r²SCAN": 15, "HSEsol": 21}, "growth_of_its_distance_from_the_conduction_band_meV_per_GPa": {"HSE06": -8, "DD-r²SCAN": -8, "r²SCAN": -9, "HSEsol": -9}}], "agreement_of_the_methods": "Each of the defect's volumes and slopes has 3 to 4 methods. Of the 15 that aren't close to zero, they differ on the sign of 1 (the shift of (+1/0) from the valence band), and their range is a median 15% of the largest size. They differ on the order of the charges' volumes.", "series_in_HSE06": {"hydrostatic_pressure": {"volume_change_%": [-1.5, 0.0, 1.5], "pressure_GPa": [3.05, 0.0, -3.16], "band_gap_eV": [5.732, 5.718, 5.723], "charge_+1": {"change_in_formation_energy_meV": [123, 0, -158], "the_same_at_the_conduction_band_meV": [137, 0, -153], "mean_distance_from_Y_to_its_7_nearest_O_Å": [2.255, 2.264, 2.275], "mean_distance_from_H_to_its_1_nearest_O_Å": [0.971, 0.972, 0.973]}, "charge_0": {"change_in_formation_energy_meV": [130, 0, -142], "mean_distance_from_Y_to_its_7_nearest_O_Å": [2.246, 2.256, 2.267], "mean_distance_from_H_to_its_1_nearest_O_Å": [0.97, 0.972, 0.972]}, "charge_-2": {"change_in_formation_energy_meV": [213, 0, -176], "mean_distance_from_Y_to_its_7_nearest_O_Å": [2.257, 2.266, 2.276], "mean_distance_from_H_to_its_2_nearest_Hf_Å": [2.001, 2.01, 2.019]}, "(+1/0)_above_the_valence_band_eV": [0.296, 0.289, 0.305], "(0/-2)_above_the_valence_band_eV": [4.34, 4.298, 4.281]}, "biaxial_strain_on_(0 0 1)": {"strain_%": [-2.0, -1.0, 0.0, 1.0, 2.0], "stress_GPa": [-8.91, -4.41, 0.0, 4.24, 8.28], "volume_change_per_unit_strain": 1.08, "band_gap_eV": [5.882, 5.782, 5.718, 5.67, 5.63], "rise_of_the_valence_top_beyond_its_mean_slope_meV": [-37, -8, 0, -7, -28], "charge_+1": {"change_in_formation_energy_meV": [325, 167, 0, -174, -355], "the_same_at_the_conduction_band_meV": [489, 231, 0, -222, -443], "mean_distance_from_Y_to_its_7_nearest_O_Å": [2.247, 2.256, 2.264, 2.273, 2.282], "mean_distance_from_H_to_its_1_nearest_O_Å": [0.973, 0.972, 0.972, 0.972, 0.972]}, "charge_0": {"change_in_formation_energy_meV": [352, 171, 0, -162, -317], "mean_distance_from_Y_to_its_7_nearest_O_Å": [2.238, 2.247, 2.256, 2.266, 2.276], "mean_distance_from_H_to_its_1_nearest_O_Å": [0.973, 0.972, 0.972, 0.971, 0.971]}, "charge_-2": {"change_in_formation_energy_meV": [479, 226, 0, -208, -400], "mean_distance_from_Y_to_its_7_nearest_O_Å": [2.262, 2.263, 2.266, 2.272, 2.278], "mean_distance_from_H_to_its_2_nearest_Hf_Å": [2.054, 2.024, 2.01, 2.0, 1.994]}, "(+1/0)_above_the_valence_band_eV": [0.316, 0.292, 0.289, 0.301, 0.326], "(0/-2)_above_the_valence_band_eV": [4.362, 4.326, 4.298, 4.275, 4.257]}, "uniaxial_stress_along_[1 0 0]": {"strain_%": [-1.0, 0.0, 1.0], "stress_GPa": [-2.48, 0.0, 2.59], "volume_change_per_unit_strain": 0.49, "band_gap_eV": [5.737, 5.718, 5.7], "charge_+1": {"change_in_formation_energy_meV": [34, 0, -48], "the_same_at_the_conduction_band_meV": [53, 0, -66], "mean_distance_from_Y_to_its_7_nearest_O_Å": [2.262, 2.264, 2.266], "mean_distance_from_H_to_its_1_nearest_O_Å": [0.971, 0.972, 0.974]}, "charge_0": {"change_in_formation_energy_meV": [48, 0, -55], "mean_distance_from_Y_to_its_7_nearest_O_Å": [2.254, 2.256, 2.259], "mean_distance_from_H_to_its_1_nearest_O_Å": [0.971, 0.972, 0.972]}, "charge_-2": {"change_in_formation_energy_meV": [132, 0, -137], "mean_distance_from_Y_to_its_7_nearest_O_Å": [2.268, 2.266, 2.267], "mean_distance_from_H_to_its_2_nearest_Hf_Å": [2.015, 2.01, 2.007]}, "(+1/0)_above_the_valence_band_eV": [0.303, 0.289, 0.281], "(0/-2)_above_the_valence_band_eV": [4.341, 4.298, 4.257]}}, "run_times": ["HSE06 relaxation and search for lower states of the perfect supercell, in the DFT code (144 atoms): 42 s on one H200.", "HSE06 relaxation and search for lower states, in the DFT code, 3 runs (145 atoms): 42 to 60 s each on one H100.", "HSE06 relaxations and searches for lower states under strain of the perfect supercell, in the DFT code, 2 runs (144 atoms): 76 to 92 s each on one H200.", "HSE06 relaxations and searches for lower states under strain of the perfect supercell, in the DFT code (144 atoms): 138 s on one H100.", "HSE06 relaxations and searches for lower states under strain, in the DFT code, 3 runs (145 atoms): 273 to 412 s each on one H100.", "DD-r²SCAN relaxation and search for lower states of the perfect supercell, in the DFT code (144 atoms): 56 s on one H200.", "DD-r²SCAN relaxation and search for lower states, in the DFT code, 3 runs (145 atoms): 57 to 79 s each on one H100.", "r²SCAN relaxation and search for lower states of the perfect supercell, in the DFT code (144 atoms): 178 s on 16 vCPUs (AMD EPYC).", "r²SCAN relaxation and search for lower states, in the DFT code, 3 runs (145 atoms): 167 to 514 s each on 16 vCPUs (AMD EPYC, Intel Xeon).", "HSEsol relaxation and search for lower states of the perfect supercell, in the DFT code (144 atoms): 58 s on one H100.", "HSEsol relaxation and search for lower states, in the DFT code, 3 runs (145 atoms): 55 to 81 s each on one H100."]}